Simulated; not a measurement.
{"material": "R-3 ZnPtF₆(01-12) on Pbca HfO₂(010)", "family": "junctions of semiconductors and insulators", "design": {"substrate": "HfO2 Pbca", "film": "ZnPtF6", "fit": 1}, "method": "One abrupt interface between two stoichiometric slabs in vacuum, at 0 K, with the film strained to the substrate. Indices are on the axes of each space group's standard setting. Each crystal was relaxed beforehand in r²SCAN+rVV10 in VASP. The learned potential PET-MAD ranked its faces and endings, and with D3 chose the arrangement, and but for magnetic metals and some other magnets set the film's thinning and inner displacements and each slab's far face, which DFT holds as they are. r²SCAN+rVV10 in our DFT code (PAW, 480 eV, dipole correction) relaxed up to 6 Å on each side of the interface, and the same atoms of each slab alone, for up to three pairs of endings. The values are those of the pair with the highest work of separation less the cost of its two cuts, which is the potential's less what the bare slabs gain in DFT. Band edges are those of the unstrained bulk crystals in HSE06, plus any spin–orbit shift from r²SCAN in VASP, lined up by the atoms' potentials in each slab's middle, and followed to the interface along any field there.", "check_against_measurements": {"summary": "The valence offsets were compared with published measurements on 103 pairs, whatever face was measured, and the conduction offsets on 40, many of them derived from measured gaps. They were 0.91 and 0.93 eV off (root mean square). Half of the valence offsets were within 0.38 eV, but 19 missed by over 1 eV, and the worst by 3.9 eV. Sorted afterwards, those with a face that is said to be made neutral by a partly filled plane, or with a warning of a field, did no better than predicting no change, and those with a gap of over 6 eV were about 1.2 eV off. The work and the dipole are unchecked. About a fifth of the library was added after this comparison: most of its magnets, ordered alloys and semimetals, every crystal of over 24 atoms, and those with Pr, Nd or a noble gas.", "properties": {"valence offset": {"bar": "missed, with a mean error in a change of 0.92 eV, against a bar of 0.35 and 1.76 for predicting no change", "least_change_taken_as_resolved": "0.95 eV"}, "conduction offset": {"bar": "missed, with a mean error in a change of 0.70 eV, against a bar of 0.35 and 1.42 for predicting no change", "least_change_taken_as_resolved": "0.95 eV"}}}, "known_limit": "Our DFT code often warns that a k-mesh, which is shifted off Γ, lacks the crystal's symmetry. For 107 bulk crystals with that warning, the HSE06 gaps were within 0.1 eV of VASP's. Its effect on the slabs is untested.", "warnings": ["Nothing tests how far the two crystals would react in time, or whether this interface could be grown. Other faces, endings or oxygen contents can give very different values."], "caution": "Some of these results are doubtful; see the notes after them.", "substrate": {"formula": "HfO2", "space_group": "Pbca", "lattice_lengths_A": [5.037, 9.968, 5.214], "face": "(010)", "cells_in_the_ending": 1, "outer_planes_before_relaxing": "O₂, Hf₂ at 0.9 Å, O₂ at 1.8 Å, O₂ at 2.3 Å", "on_the_relaxed_bare_face": "each element's outermost atom lies at a depth of 0.0 Å for O and 1.0 Å for Hf", "hse06_gap_eV": 6.01, "r2scan_rvv10_gap_without_spin_orbit_coupling_eV": 4.88, "spin_orbit_coupling_included": true, "bare_ionisation_energy_eV": 8.65, "bare_electron_affinity_eV": 2.64}, "film": {"formula": "ZnPtF6", "space_group": "R-3", "lattice_lengths_A": [4.885, 4.885, 13.763], "face": "(01-12)", "cells_in_the_ending": 1, "outer_planes_before_relaxing": "F, F₂ at 1.2 Å, ZnPt at 1.8 Å, F₂ at 2.4 Å (the cut goes through a plane of F₂, and leaves it partly filled, with F)", "on_the_relaxed_bare_face": "each element's outermost atom lies at a depth of 0.0 Å for F, 1.7 Å for Pt and 1.9 Å for Zn", "note": "The lattice lengths are the unstrained crystal's, and the bare levels the strained film's.", "hse06_gap_eV": 4.27, "r2scan_rvv10_gap_without_spin_orbit_coupling_eV": 2.73, "spin_orbit_coupling_included": true, "bare_ionisation_energy_eV": 10.18, "bare_electron_affinity_eV": 5.92}, "fit": "1 cell of ZnPtF₆(01-12) on 1 of HfO₂(010), with [2-1-10] along [100], in 26.3 Å² and 88 atoms; the film is strained by +3.1% and −3.2% in the plane and +0.3% along its normal", "values": {"valence_offset_eV": -0.29, "conduction_offset_eV": -2.03, "work_of_separation_J_per_m2": 1.56, "shortest_distance_across_A": 1.93, "interface_dipole_eV": 1.25, "alignment": "staggered (type II), with the lower conduction edge in ZnPtF₆ and the higher valence edge in HfO₂"}, "standard_errors": {}, "definitions": {"valence_offset_eV": "The film's valence edge less the substrate's.", "conduction_offset_eV": "The film's conduction edge less the substrate's.", "work_of_separation_J_per_m2": "The energy to part the interface into two relaxed slabs, with the film still strained.", "shortest_distance_across_A": "The shortest distance between an atom of the substrate and one of the film.", "interface_dipole_eV": "How far joining raises the film's levels against the substrate's, from where a common vacuum level puts them."}, "search": ["the learned potential PET-MAD, with D3's dispersion, relaxed 32 placings, and has a work of separation of 1.61 J/m² for this one", "HfO₂ ends, before relaxing and in one cell of its face, in O₂, Hf₂ at 0.9 Å, O₂ at 1.8 Å, O₂ at 2.3 Å", "ZnPtF₆ ends, before relaxing and in one cell of its face, in F, F₂ at 1.2 Å, ZnPt at 1.8 Å, F₂ at 2.4 Å (the cut goes through a plane of F₂, and leaves it partly filled, with F)"], "other_endings": [], "bonding": "shortest distance across 1.93 Å (Zn–O, the film's atom first); contacts within 1.17 times their covalent radii and 0.7 Å of both atoms' shortest: Zn–O 3.8 per nm² at 1.93 Å, F–Hf 7.6 per nm² at 2.14–2.53 Å", "structure": {"cell_A": [[5.037, 0.0, 0.0], [0.0, 5.214, 0.0], [0.0, 0.0, 51.2]], "symbols": "O O Hf Hf O O O O Hf Hf O O O O Hf Hf O O O O Hf Hf O O O O Hf Hf O O O O Hf Hf O O O O Hf Hf O O O O Hf Hf O O F F F Zn Pt F F F F F F Zn Pt F F F F F F Zn Pt F F F F F F Zn Pt F F F F F F Zn Pt F F F", "substrate_atoms": 48, "positions_from_the_learned_potential_A": [[4.57, 4.41, 6.77], [2.06, 3.42, 6.77], [3.69, 2.94, 7.78], [1.17, 4.88, 7.78], [2.49, 1.2, 8.59], [5.0, 1.41, 8.59], [2.56, 3.92, 9.2], [0.04, 3.9, 9.2], [1.27, 2.38, 10.04], [3.79, 0.23, 10.03], [0.63, 0.66, 10.98], [3.15, 1.95, 10.98], [3.17, 4.57, 11.79], [0.65, 3.25, 11.79], [3.81, 2.79, 12.73], [1.29, 5.03, 12.73], [5.02, 1.24, 13.65], [2.51, 1.36, 13.65], [0.01, 3.97, 14.12], [2.53, 3.85, 14.12], [1.23, 2.42, 15.03], [3.75, 0.18, 15.03], [1.86, 0.64, 15.96], [4.37, 1.96, 15.96], [4.37, 4.57, 16.78], [1.86, 3.25, 16.78], [3.75, 2.79, 17.72], [1.23, 5.03, 17.72], [2.53, 1.24, 18.63], [0.01, 1.36, 18.63], [2.51, 3.97, 19.1], [5.02, 3.85, 19.1], [1.29, 2.42, 20.02], [3.81, 0.18, 20.02], [0.64, 0.65, 20.96], [3.18, 1.97, 20.93], [3.15, 4.55, 21.74], [0.65, 3.27, 21.76], [3.8, 2.83, 22.7], [1.27, 5.01, 22.73], [0.01, 1.3, 23.63], [2.56, 1.32, 23.54], [5.0, 4.0, 24.11], [2.51, 3.83, 24.12], [1.22, 2.33, 24.98], [3.71, 0.28, 25.03], [2.11, 0.91, 25.94], [4.69, 1.66, 26.12], [3.1, 2.0, 44.43], [0.77, 1.28, 43.25], [1.48, 3.88, 43.26], [4.97, 4.87, 42.51], [2.38, 2.24, 42.7], [3.25, 0.58, 42.15], [3.99, 3.2, 42.18], [1.62, 2.51, 40.87], [0.71, 5.12, 40.73], [3.31, 4.44, 39.6], [4.07, 1.8, 39.58], [2.37, 2.75, 39.02], [4.91, 0.15, 38.99], [0.71, 3.72, 38.41], [1.49, 1.05, 38.4], [4.11, 0.37, 37.23], [3.18, 3.0, 37.16], [0.76, 2.33, 35.98], [1.53, 4.87, 35.96], [4.9, 0.62, 35.39], [2.39, 3.22, 35.39], [3.23, 1.57, 34.79], [4.01, 4.12, 34.78], [1.59, 3.44, 33.62], [0.66, 0.86, 33.55], [3.28, 0.18, 32.37], [4.05, 2.72, 32.34], [2.38, 3.68, 31.82], [4.9, 1.07, 31.77], [0.7, 4.62, 31.22], [1.5, 1.98, 31.2], [4.12, 1.28, 29.99], [3.07, 4.07, 29.93], [0.57, 3.17, 28.96], [1.29, 0.48, 28.65], [4.76, 1.51, 28.06], [2.15, 4.0, 28.24], [2.92, 2.27, 27.97], [3.78, 4.7, 27.32], [1.22, 3.79, 26.53]], "relaxed_positions_A": [[4.57, 4.41, 6.77], [2.06, 3.42, 6.77], [3.69, 2.94, 7.78], [1.17, 4.88, 7.78], [2.49, 1.2, 8.59], [5.0, 1.41, 8.59], [2.56, 3.92, 9.2], [0.04, 3.9, 9.2], [1.27, 2.38, 10.04], [3.79, 0.23, 10.03], [0.63, 0.66, 10.98], [3.15, 1.95, 10.98], [3.17, 4.57, 11.79], [0.65, 3.25, 11.79], [3.81, 2.79, 12.73], [1.29, 5.03, 12.73], [5.02, 1.24, 13.65], [2.51, 1.36, 13.65], [0.01, 3.97, 14.12], [2.53, 3.85, 14.12], [1.23, 2.42, 15.03], [3.75, 0.18, 15.03], [1.86, 0.64, 15.96], [4.37, 1.96, 15.96], [4.37, 4.57, 16.78], [1.86, 3.25, 16.78], [3.75, 2.79, 17.72], [1.23, 5.03, 17.72], [2.53, 1.24, 18.63], [0.01, 1.36, 18.63], [2.51, 3.97, 19.1], [5.02, 3.85, 19.1], [1.29, 2.42, 20.02], [3.81, 0.18, 20.02], [0.65, 0.65, 20.97], [3.18, 1.97, 20.94], [3.15, 4.56, 21.76], [0.66, 3.26, 21.77], [3.8, 2.83, 22.69], [1.28, 5.01, 22.72], [0.01, 1.3, 23.62], [2.56, 1.32, 23.54], [5.02, 4.0, 24.12], [2.53, 3.83, 24.13], [1.24, 2.33, 24.98], [3.72, 0.29, 25.0], [2.12, 0.91, 25.94], [4.69, 1.66, 26.12], [3.09, 1.97, 44.45], [0.76, 1.26, 43.28], [1.47, 3.86, 43.29], [4.96, 4.85, 42.54], [2.37, 2.22, 42.72], [3.24, 0.56, 42.18], [3.98, 3.18, 42.2], [1.61, 2.49, 40.9], [0.7, 5.1, 40.75], [3.3, 4.42, 39.63], [4.06, 1.78, 39.6], [2.36, 2.73, 39.04], [4.9, 0.13, 39.01], [0.7, 3.7, 38.43], [1.48, 1.03, 38.42], [4.1, 0.35, 37.26], [3.17, 2.98, 37.18], [0.75, 2.3, 36.01], [1.52, 4.85, 35.98], [4.89, 0.6, 35.41], [2.38, 3.2, 35.41], [3.22, 1.55, 34.82], [4.0, 4.1, 34.81], [1.58, 3.42, 33.65], [0.65, 0.83, 33.57], [3.27, 0.16, 32.39], [4.04, 2.7, 32.37], [2.37, 3.66, 31.84], [4.89, 1.05, 31.8], [0.68, 4.6, 31.26], [1.48, 1.96, 31.23], [4.13, 1.27, 30.03], [3.05, 4.03, 29.98], [0.57, 3.12, 28.98], [1.27, 0.45, 28.67], [4.77, 1.47, 28.04], [2.15, 3.97, 28.28], [2.93, 2.25, 28.0], [3.77, 4.72, 27.41], [1.24, 3.78, 26.56]], "largest_force_eV_per_A": 0.066}, "notes_on_the_results": {"warnings": ["ZnPtF₆'s bare levels, and so the dipole, are those of its partly filled plane, and may be far from a real surface's. So may the line-up, where the crystals hardly bond."]}, "run_times": ["structure search with the learned potential PET-MAD and D3 (88 atoms): 192 s on 16 vCPUs (AMD EPYC).", "r²SCAN+rVV10 potentials and edges of a bulk crystal in our DFT code, 2 runs (8 to 24 atoms): 7 to 12 s each on 16 vCPUs (AMD EPYC, Intel Xeon).", "HSE06 band edges of a bulk crystal in our DFT code (24 atoms): 25 s on 60 vCPUs (AMD EPYC).", "HSE06 band edges of a bulk crystal in our DFT code (8 atoms): 16 s on 16 vCPUs (Intel Xeon).", "r²SCAN+rVV10 relaxation of a slab in our DFT code, 3 runs (40 to 88 atoms): 41 to 462 s each on 16 vCPUs (AMD EPYC, Intel Xeon).", "r²SCAN+rVV10 single point of a slab in our DFT code, 3 runs (40 to 88 atoms): 23 to 126 s each on 16 vCPUs (AMD EPYC, Intel Xeon)."]}